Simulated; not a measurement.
{"formula": "Ta3Mo2Rh", "space_group": "Cmmm", "property": "plasma frequency and Fermi velocity", "method": {"name": "r²SCAN", "program": "The DFT code and BoltzTraP2 26.3.1", "known_error": "In our tests on 28 metals, its plasma frequencies missed the measured ones by 13% in the median and were mostly too high, most of all in the magnets Fe and FeSn, at 1.7 and 2.6 times the measured."}, "notes": ["BoltzTraP2 interpolated the bands from 860 irreducible k-points. The sums over the Fermi surface are at 300 K, without spin–orbit coupling. The plasma frequency is Drude's, unscreened. All electrons are taken to have one mean free path λ, which isn't calculated. Correlations that make electrons heavier are left out."], "values": {"plasma_frequency_eV": 4.53, "rms_fermi_velocity_1e5_m_per_s": 5.85, "resistivity_times_mean_free_path_1e-16_ohm_m2": 14.7, "lowest_plasma_frequency_eV": 4.29, "highest_plasma_frequency_eV": 4.7, "resistivity_times_mean_free_path_along_best_axis_1e-16_ohm_m2": 13.4, "resistivity_times_mean_free_path_along_worst_axis_1e-16_ohm_m2": 17.7}, "structure": {"cell": {"a": 4.514, "b": 13.487, "c": 3.223}, "sites": [["Ta", "2a", 0, 0, 0], ["Ta", "4i", 0, 0.3309, 0], ["Mo", "4j", 0, 0.1637, 0.5], ["Rh", "2c", 0.5, 0, 0.5]], "relaxed_in": "r²SCAN", "starting_structure": "a guess, made by putting other elements into another crystal's structure, and relaxing or resizing it with learned potentials"}, "ground_state": {"method": "r²SCAN", "program": "dft", "energy_above_hull_meV_per_atom": 0, "magnetic_order": "none"}, "notes_on_the_results": {"notes": ["The plasma frequency is 4.70 eV along c, 4.58 along a and 4.29 along b, with a root mean square of 4.53. On their own k-mesh, these sums have 0.37 states per eV and atom at the Fermi level.", "The resistivity times λ is 13.4 × 10⁻¹⁶ Ω m² along c, 13.8 along a and 17.7 along b, with a harmonic mean of 14.7."]}, "run_times": {"this_property": ["r²SCAN single point with band energies, 3 runs (6 atoms, 432 k-points): from 11 s (bands at 136 k-points) to 24 s (bands at 320 k-points) on 4 vCPUs (AMD EPYC), summing to 55 s.", "r²SCAN single point with band energies, 2 runs (6 atoms, 432 k-points): 8 s (bands at 342 k-points) and 13 s (bands at 860 k-points) on 16 vCPUs (AMD EPYC).", "BoltzTraP2, band interpolation and Boltzmann transport, 3 runs (6 atoms, 5 bands): from 9 s (136 irreducible k-points) to 12 s (860 irreducible k-points) on 4 vCPUs (AMD EPYC), summing to 31 s.", "Together these used 11 vCPU-minutes."]}}